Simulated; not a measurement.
{"formula": "Pt4Au2Si7", "space_group": "C2/m", "property": "Bader charges", "method": {"name": "r²SCAN, with Bader's analysis of the density", "program": "our DFT code", "known_error": "In our tests on over 100 crystals, our DFT code's and VASP's mean charges of an element differed by 0.01 e in the median, and by about 0.3 e at most, in perchlorates, where our DFT code's match a calculation with all the electrons."}, "notes": ["Sites are numbered by element in the order of the structure's list, and are given only where an element's atoms differ by 0.05 e or more.", "A Bader charge is not an oxidation state: in a salt it's usually smaller, and in an alloy it also counts how the atoms share the space.", "Our own script averages the atoms' charges, and gives any maximum of the density on a bond between two like atoms of a non-metal or metalloid to those atoms.", "Electrons between the atoms, as in an electride, count as an atom's unless the density has a maximum there.", "The values leave out spin–orbit coupling."], "structure": {"cell": {"a": 13.431, "b": 3.979, "c": 8.566, "beta": 110.4}, "sites": [["Pt", "4i", 0.1575, 0, 0.5951], ["Pt", "4i", 0.4892, 0, 0.8235], ["Au", "4i", 0.3002, 0, 0.9224], ["Si", "2a", 0, 0, 0], ["Si", "4i", 0.0067, 0, 0.3387], ["Si", "4i", 0.3338, 0, 0.5702], ["Si", "4i", 0.3374, 0, 0.2259]], "relaxed_in": "r²SCAN", "starting_structure": "a guess, made by putting other elements into another crystal's structure, and relaxing or resizing it with learned potentials"}, "values": {"mean_charges_e": {"Pt": -1.77, "Au": -0.38, "Si": 1.12}, "charges_of_unlike_sites_e": {"Pt1": -1.92, "Pt2": -1.61, "Si1": 0.79, "Si2": 1.3, "Si3": 1.23, "Si4": 0.98}, "mean_basin_volumes_Å3": {"Pt": 22.5, "Au": 21.2, "Si": 11.7}}, "ground_state": {"method": "r²SCAN", "program": "our DFT code", "energy_above_hull_meV_per_atom": 30, "magnetic_order": "none"}, "run_times": {"this_property": ["Our DFT code, r²SCAN single point with Bader charges (13 atoms, 441 k-points): 21 s on 16 vCPUs (AMD EPYC)."]}}